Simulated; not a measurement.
{"material": "P4₂/mnm CrO₂(100) on C2/m SrBi₂O₄(100)", "family": "metals on semiconductors and insulators", "design": {"substrate": "SrBi2O4", "film": "CrO2", "fit": 1}, "method": "One abrupt interface between two stoichiometric slabs in vacuum, at 0 K, with the film strained to the substrate. Indices are on the axes of each space group's standard setting. Each crystal was relaxed beforehand in r²SCAN+rVV10 in VASP. The learned potential PET-MAD ranked its faces and endings, and with D3 chose the arrangement, and but for magnetic metals and some other magnets set the film's thinning and inner displacements and each slab's far face, which DFT holds as they are. r²SCAN+rVV10 in our DFT code (PAW, 480 eV, dipole correction) relaxed up to 6 Å on each side of the interface, and the same atoms of each slab alone, for up to three pairs of endings. The values are those of the pair with the highest work of separation less the cost of its two cuts, which is the potential's less what the bare slabs gain in DFT. Band edges are those of the unstrained bulk crystals in HSE06, plus any spin–orbit shift from r²SCAN in VASP, lined up by the atoms' potentials in each slab's middle, and followed to the interface along any field there.", "check_against_measurements": {"summary": "The barriers were compared with published measurements on 249 pairs, whatever face was measured and with a pair's two barriers related by its measured gap, and were 0.45 eV off for electrons and 0.53 for holes (root mean square), with the largest misses on wide gaps. Their differences between two substrates under one metal beat predicting none, though for electrons only narrowly without the gaps of over 5 eV, but those between two metals on one substrate didn't: they were 0.44 eV off against 0.38, though 70% of those measured at 0.2 eV or more had the right sign. The works were compared with those of 62 pairs, mostly from liquid drops on ceramics or glass and then raised by 28% (the median by which the solid metals' calculated surface energies exceed their liquids' measured surface tensions), and were 0.76 J/m² too high on average, most of all on nitrides, SiC and diamond, and their differences were worse than predicting none (1.04 against 0.54 J/m²). The dipole is unchecked. Where two metals' barriers were calculated to differ by 0.65 eV or more, the measured difference was typically a third of that, so a ranking of metals is the calculation's, and may not hold in real contacts. The 25 electron barriers that were calculated at 0.6 eV or less, with 1.5 eV or more for holes, were 0.5 eV too low on average. About a fifth of the library was added after this comparison: most of its magnets, ordered alloys and semimetals, every crystal of over 24 atoms, and those with Pr, Nd or a noble gas. Eleven electron barriers with those metals, seven of them Cr's, were then 0.77 eV off, or 0.43 without Cr on BN, which was 2.2 eV too low. Three more were stopped unfinished.", "properties": {"electron barrier": {"bar": "missed, with an error in a change of substrate of 0.63 eV, against a bar of 0.40 and 1.31 for predicting no change", "least_change_taken_as_resolved": "0.65 eV"}, "hole barrier": {"bar": "missed, with an error in a change of substrate of 0.80 eV, against a bar of 0.40 and 1.71 for predicting no change", "least_change_taken_as_resolved": "0.8 eV"}}, "failed": {"a barrier's change between two metals on one substrate": "an error of 0.44 eV, against a bar of 0.40 and 0.38 for predicting no change", "work of separation": "an error in a change of 1.04 J/m², against a bar of 0.45 and 0.54 for predicting no change"}}, "known_limit": "Against measurements of liquid metals on crystals with a gap, this method's works of separation did worse than predicting no change. They are those of ideal, clean faces, and can be many times the measured ones, above all on diamond, SiC and nitrides. Our DFT code often warns that a k-mesh, which is shifted off Γ, lacks the crystal's symmetry. For 107 bulk crystals with that warning, the HSE06 gaps were within 0.1 eV of VASP's. Its effect on the slabs is untested.", "warnings": ["r²SCAN often makes a magnetic metal's moments too large, as it may CrO₂'s.", "Nothing tests how far the two crystals would react in time, or whether this interface could be grown. Other faces, endings or oxygen contents can give very different values."], "substrate": {"formula": "SrBi2O4", "space_group": "C2/m", "lattice_lengths_A": [19.207, 4.337, 6.036], "face": "(100)", "cells_in_the_ending": 1, "outer_planes_before_relaxing": "BiO₂, Bi at 0.4 Å, O at 1.9 Å, O at 2.5 Å", "on_the_relaxed_bare_face": "each element's outermost atom lies at a depth of 0.0 Å for Bi, 0.3 Å for O and 3.1 Å for Sr", "hse06_gap_eV": 3.53, "r2scan_rvv10_gap_without_spin_orbit_coupling_eV": 2.99, "spin_orbit_coupling_included": true, "bare_ionisation_energy_eV": 5.38, "bare_electron_affinity_eV": 1.85}, "film": {"formula": "CrO2", "space_group": "P4_2/mnm", "lattice_lengths_A": [4.406, 4.406, 2.914], "face": "(100)", "cells_in_the_ending": 1, "outer_planes_before_relaxing": "O, Cr at 0.9 Å, O at 1.7 Å, O at 2.2 Å", "on_the_relaxed_bare_face": "each element's outermost atom lies at a depth of 0.0 Å for O and 0.8 Å for Cr", "note": "The lattice lengths are the unstrained crystal's, and the bare levels the strained film's.", "bare_work_function_eV": 6.13}, "fit": "2 cells of CrO₂(100) on 1 of SrBi₂O₄(100), with [010] along [010], in 26.2 Å² and 64 atoms; the film is strained by +3.6% and −1.6% in the plane and −1.1% along its normal", "values": {"electron_barrier_eV": 2.9, "hole_barrier_eV": 0.63, "work_of_separation_J_per_m2": 0.43, "shortest_distance_across_A": 2.91, "interface_dipole_eV": 1.37}, "standard_errors": {}, "definitions": {"electron_barrier_eV": "The substrate's conduction edge less the Fermi level.", "hole_barrier_eV": "The Fermi level less the substrate's valence edge.", "work_of_separation_J_per_m2": "The energy to part the interface into two relaxed slabs, with the film still strained.", "shortest_distance_across_A": "The shortest distance between an atom of the substrate and one of the film.", "interface_dipole_eV": "How far joining raises the film's levels against the substrate's, from where a common vacuum level puts them."}, "search": ["the learned potential PET-MAD, with D3's dispersion, relaxed 32 placings, and has a work of separation of 0.44 J/m² for this one", "SrBi₂O₄ ends, before relaxing and in one cell of its face, in BiO₂, Bi at 0.4 Å, O at 1.9 Å, O at 2.5 Å", "CrO₂ ends, before relaxing and in one cell of its face, in O, Cr at 0.9 Å, O at 1.7 Å, O at 2.2 Å", "the potential has no spin, and was given V in place of Cr", "in the search, magnetic CrO₂ kept its bulk's structure throughout"], "other_endings": [], "bonding": "shortest distance across 2.91 Å (O–O, the film's atom first); contacts within 1.17 times their covalent radii and 0.7 Å of both atoms' shortest: none", "magnetism": ["bulk CrO₂ is ferromagnetic, with 2.3 µB on Cr and 2.0 µB for each formula unit, which came lowest from 7 collinear starts in VASP's r²SCAN before it was relaxed, by 91 meV for each magnetic atom; longer and non-collinear orders weren't tried, and the real crystal's may differ", "in our DFT code's spheres, which differ from VASP's, its magnetic atoms nearest the interface have 1.1 to 2.1 µB on Cr, against 1.1 to 2.0 µB on Cr at the bare face; inside the slab they have 1.8 µB on Cr", "with spins started as in the bulk, the joined cell has 24.0 µB, and its parts 24.0"], "moments_of_the_structures_atoms_bohr_magnetons": [-0.0, -0.0, -0.0, 0.0, -0.0, -0.0, -0.0, 0.0, -0.0, -0.0, -0.0, -0.0, -0.0, -0.0, -0.0, -0.0, -0.0, -0.0, -0.0, -0.0, -0.0, -0.0, -0.02, -0.02, -0.0, -0.03, -0.03, -0.0, -0.34, 1.96, -0.11, -0.1, 1.84, -0.13, -0.12, 1.85, -0.11, -0.11, 1.85, -0.12, -0.11, 1.88, -0.08, -0.08, 2.06, -0.14, -0.34, 1.96, -0.11, -0.1, 1.84, -0.13, -0.12, 1.85, -0.12, -0.11, 1.86, -0.12, -0.11, 1.88, -0.02, -0.08, 1.13, -0.13], "structure": {"cell_A": [[4.337, 0.0, 0.0], [0.0, 6.036, 0.0], [0.0, 0.0, 44.8]], "symbols": "Bi O O Bi O O Sr Sr O O Bi O O Bi Bi O O Bi O O Sr Sr O O Bi O O Bi O Cr O O Cr O O Cr O O Cr O O Cr O O Cr O O Cr O O Cr O O Cr O O Cr O O Cr O O Cr O", "substrate_atoms": 28, "positions_from_the_learned_potential_A": [[2.17, 3.1, 6.83], [0.0, 3.73, 7.13], [2.17, 5.21, 7.17], [4.34, 5.89, 7.25], [2.17, 2.38, 8.72], [0.0, 5.84, 9.27], [0.0, 3.43, 9.89], [2.17, 0.56, 10.41], [2.17, 4.19, 11.04], [0.0, 1.6, 11.58], [2.17, 4.11, 13.05], [0.0, 4.8, 13.2], [2.17, 0.24, 13.2], [4.34, 0.89, 13.49], [0.0, 3.79, 16.38], [2.17, 4.43, 16.67], [0.0, 5.92, 16.67], [2.17, 0.56, 16.82], [4.34, 3.08, 18.29], [2.17, 0.49, 18.83], [2.17, 4.12, 19.48], [0.0, 1.25, 20.0], [4.34, 4.87, 20.57], [2.17, 2.29, 21.19], [4.33, 4.8, 22.61], [2.17, 5.45, 22.83], [4.33, 0.94, 22.61], [2.19, 1.53, 23.07], [2.48, 1.72, 37.97], [3.33, 3.23, 37.11], [4.19, 1.72, 36.25], [2.02, 3.23, 35.79], [1.16, 1.72, 34.93], [0.31, 3.23, 34.07], [2.48, 1.72, 33.61], [3.33, 3.23, 32.75], [4.19, 1.72, 31.89], [2.02, 3.23, 31.43], [1.16, 1.72, 30.57], [0.31, 3.23, 29.71], [2.48, 1.72, 29.26], [3.33, 3.23, 28.4], [4.19, 1.72, 27.54], [2.02, 3.23, 27.08], [1.16, 1.72, 26.22], [0.31, 3.23, 25.36], [2.48, 4.73, 37.97], [3.33, 0.21, 37.11], [4.19, 4.73, 36.25], [2.02, 0.21, 35.79], [1.16, 4.73, 34.93], [0.31, 0.21, 34.07], [2.48, 4.73, 33.61], [3.33, 0.21, 32.75], [4.19, 4.73, 31.89], [2.02, 0.21, 31.43], [1.16, 4.73, 30.57], [0.31, 0.21, 29.71], [2.48, 4.73, 29.26], [3.33, 0.21, 28.4], [4.19, 4.73, 27.54], [2.02, 0.21, 27.08], [1.16, 4.73, 26.22], [0.31, 0.21, 25.36]], "relaxed_positions_A": [[2.17, 3.1, 6.83], [0.0, 3.73, 7.13], [2.17, 5.21, 7.17], [4.34, 5.89, 7.25], [2.17, 2.38, 8.72], [0.0, 5.84, 9.27], [0.0, 3.43, 9.89], [2.17, 0.56, 10.41], [2.17, 4.19, 11.04], [0.0, 1.6, 11.58], [2.17, 4.11, 13.05], [0.0, 4.8, 13.2], [2.17, 0.24, 13.2], [4.34, 0.89, 13.49], [0.0, 3.79, 16.38], [2.17, 4.43, 16.67], [0.0, 5.92, 16.67], [2.17, 0.56, 16.82], [4.34, 3.08, 18.29], [2.17, 0.51, 18.83], [2.17, 4.13, 19.46], [0.0, 1.25, 20.0], [4.34, 4.87, 20.54], [2.17, 2.34, 21.22], [4.33, 4.77, 22.56], [2.17, 5.45, 22.62], [4.34, 0.92, 22.64], [2.18, 1.48, 23.06], [2.31, 1.44, 37.95], [3.16, 2.95, 37.09], [4.02, 1.44, 36.23], [1.85, 2.95, 35.77], [1.0, 1.44, 34.91], [0.14, 2.95, 34.05], [2.31, 1.44, 33.59], [3.16, 2.95, 32.73], [4.02, 1.44, 31.87], [1.85, 2.95, 31.41], [0.99, 1.44, 30.57], [0.14, 2.95, 29.71], [2.3, 1.44, 29.18], [3.17, 2.94, 28.4], [4.07, 1.44, 27.52], [1.99, 2.97, 26.95], [1.02, 1.44, 26.26], [0.36, 3.07, 25.3], [2.31, 4.46, 37.95], [3.16, -0.07, 37.09], [4.02, 4.46, 36.23], [1.85, -0.07, 35.77], [1.0, 4.46, 34.91], [0.14, -0.07, 34.05], [2.31, 4.46, 33.59], [3.16, -0.07, 32.73], [4.02, 4.46, 31.87], [1.85, -0.07, 31.41], [1.0, 4.46, 30.56], [0.14, -0.07, 29.71], [2.31, 4.46, 29.2], [3.17, -0.06, 28.39], [4.08, 4.45, 27.54], [1.99, -0.1, 26.94], [0.83, 4.45, 26.2], [0.37, -0.19, 25.3]], "largest_force_eV_per_A": 0.068}, "run_times": ["structure search with the learned potential PET-MAD and D3 (64 atoms): 127 s on 16 vCPUs (AMD EPYC).", "r²SCAN+rVV10 potentials and edges of a bulk crystal in our DFT code (14 atoms): 9 s on 16 vCPUs (AMD EPYC).", "HSE06 band edges of a bulk crystal in our DFT code (14 atoms): 13 s on 16 vCPUs (AMD EPYC).", "r²SCAN+rVV10 relaxation of a slab in our DFT code, 4 runs (28 to 64 atoms): 34 to 2,157 s each on 16 vCPUs (AMD EPYC, Intel Xeon).", "r²SCAN+rVV10 single point of a slab in our DFT code, 3 runs (28 to 64 atoms): 25 to 331 s each on 16 vCPUs (AMD EPYC, Intel Xeon)."]}